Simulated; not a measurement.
{"formula": "Ra3CoN3", "space_group": "P6_3/m", "property": "orbital make-up of the electronic states", "method": {"name": "r²SCAN, with Löwdin's projections of the states", "program": "our DFT code", "known_error": "In our tests on 61 crystals, our DFT code and VASP agreed within 0.05 eV on a centre and 1 point on a share nine times in ten, but another choice of orbitals often changes a share by 10 to 60% of itself, and typically moves a centre by 0.1 eV, or by 0.3 for an early metal's d and 0.7 for a metal's p."}, "notes": ["Our DFT code projects the states on free atoms' orbitals, made orthogonal by Löwdin's method, and our own script averages over energy, so counts and shares are approximate.", "A shell's centre is the mean energy of the middle 80% of its filled states, over all its element's atoms, and its marks are the means around their 10% and 90% points. Its count includes its share of the bonds, so a formally empty shell has one too.", "What a shell has below the lowest energy that is counted, as in the 2s bands of N, O and F, is left out, so its count can be short.", "Energies are from the Fermi level, and states are counted down to −12 eV. A shell may have gaps between its marks, so its centre is a mean and needn't be a level. Weight in a distant band can pull a mark far out, and the centre too.", "Densities of states are of both spins, and are converged to about 5%, except beside narrow peaks and in dips. Those at the Fermi level are averaged over about 0.1 eV, so beside a steep edge they take in its tail.", "The rest of the states lies in shells that aren't named, such as most elements' outer s, or in no orbital, as between the atoms. Most metals' empty p shells aren't projected on, so their neighbours' counts and shares take in part of that weight.", "The empty d shell of Ra is projected on for the shares, and not for the counts.", "The d shell of Ra is wide enough to take in part of the neighbours' states, so its weight at the Fermi level can be too high.", "The values leave out spin–orbit coupling.", "The remaining notes are on the crystal's structure and ground state.", "One compound that might be among its lowest competing phases, RaCoN (structure by analogy, space group Pnma, with 60 atoms in its primitive cell), went uncalculated, so the energy above the hull may be too low.", "Nearly all the compounds of Ra from which the hull is built are copies of like elements' compounds, so a missing competing phase is likelier than usual.", "r²SCAN can give a metal moments that are too large, or that the real one lacks, and can choose the wrong order."], "caution": "The crystal's structure or ground state is in some doubt; see the notes after the results.", "structure": {"cell": {"a": 8.494, "c": 5.596}, "sites": [["Ra", "6h", 0.3624, 0.0698, 0.25], ["Co", "2c", "1/3", "2/3", 0.25], ["N", "6h", 0.1333, 0.6811, 0.25]], "relaxed_in": "r²SCAN", "starting_structure": "a guess, made by putting other elements into another crystal's structure, with its cell estimated from like compounds, by learned potentials and a fit to DFT's volumes"}, "values": {"filled_shells": {"Co 3d": {"electrons_per_atom": 7.2, "centre_eV": -3.77, "lower_mark_eV": -5.3, "upper_mark_eV": -1.3}, "N 2p": {"electrons_per_atom": 4.4, "centre_eV": -2.83, "lower_mark_eV": -4.7, "upper_mark_eV": -1.2}}, "states_at_the_fermi_level_per_eV_per_atom": 0.59, "mean_states_per_eV_per_atom_in_ranges_from_the_fermi_level": {"−1.5 to 0 eV": 0.38, "−0.3 to 0 eV": 0.51, "0 to 0.3 eV": 0.26, "0 to 1.5 eV": 0.46}, "shares_at_the_fermi_level_percent": {"N 2p": 47, "Co 3d": 25, "Ra 6d": 20, "the rest": 9}, "states_at_the_fermi_level_per_eV_per_atom_of_its_element": {"Ra 6d": 0.27, "Co 3d": 1.03, "N 2p": 0.64}}, "ground_state": {"method": "r²SCAN", "program": "our DFT code", "energy_above_hull_meV_per_atom": 0, "magnetic_order": "antiferromagnetic"}, "notes_on_the_results": {"notes": ["Within 1.5 eV of the Fermi level the density of states, per eV and atom and averaged over about 0.1 eV, is highest (1.27) at +0.90 eV. It stays above half of that from +0.78 to +1.18 eV. Unaveraged, it is under 0.002, as in a gap or a very light band, from about −1.21 to −0.56 eV.", "The remaining notes are on the crystal's structure and ground state.", "A non-collinear magnetic order, of which none was calculated, is likely to be lower."]}, "run_times": {"this_property": ["Our DFT code, r²SCAN single point with density of states, 2 runs (28 atoms, 100 k-points, 486-point k-mesh for the density of states, spin-polarised): 3.0 to 6.7 min each on 16 vCPUs.", "Of these, the runs added for the analysis of the shells (methods run: r²SCAN) used 47 vCPU-minutes.", "Of these, the runs added for the analysis of the Fermi level (methods run: r²SCAN) used 1.8 vCPU-hours.", "A calculation may also rest on runs that weren't added for it."]}}